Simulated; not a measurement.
{"series": "Adsorption of OHx on amorphous HfO₂ with 6.7 OH per nm², beyond DFT", "what_changes": "the number of H", "about": "These values are gathered from the members' own records, and the series may have further members that aren't given here. A pair of members is compared in the methods that have both. The methods disagree on it if two put it in opposite orders, each by more than any stated margin, and it's otherwise too close to tell if one is within that margin. Signs are counted likewise. A percentage is null where the mean size is within the margin. Agreement between methods doesn't show that they're right.", "quantities": [{"quantity": "adsorption energy, in eV", "methods_and_checks": ["Plane-wave PAW DFT, with one adsorbate in a periodic slab's cell. A learned potential proposed the poses, r²SCAN+rVV10 relaxed the best, and the other functionals took its lowest structure, which they relaxed again on metals and left as it was elsewhere, so another form may be lower in them. Each value is for the lowest structure found in which the adsorbate stays whole, counted from the clean slab and the free adsorbate, and is negative for binding. A member that reacted in every start, or in effect in its lowest structure, is missing. Reactions weren't searched for and no barrier was calculated, so a member with no remark on a lower product may be only metastable too. Members can also differ in their cell, as each one's coverage shows, and unlike surfaces in their slab's thickness and in how fully they're ended. The methods beyond DFT are single points on r²SCAN+rVV10's structures. The RPA takes the whole slab and PBEsol's orbitals, and rSE adds renormalised single excitations. A CCSD(T)-corrected value is RPA+rSE's on the slab, or failing that r²SCAN+rVV10's, plus CCSD(T)'s difference from it on a capped cluster."], "members": [{"member": "O", "note": "0.8 per nm²; O bonded to the surface's Hf at 2.15 Å, with 1 Hf–O bond of the slab opened, reaching below the outermost atoms; in r²SCAN+rVV10 its class is unchecked against measurements; in RPA+rSE its class is unchecked against measurements", "RPA+rSE": -2.49, "RPA": -2.2, "r²SCAN+rVV10": -2.64, "rev-vdW-DF2": -2.89, "RPBE-D3": -2.43, "HSE06-D3": -2.41, "ωB97M-V": -2.43}, {"member": "H2O", "note": "0.8 per nm²; O bonded to the surface's Hf at 2.33 Å, hydrogen-bonded, reaching below the outermost atoms; in r²SCAN+rVV10 its class is unchecked against measurements; in RPA+rSE its class is unchecked against measurements", "RPA+rSE": -0.93, "RPA": -0.77, "r²SCAN+rVV10": -0.96, "rev-vdW-DF2": -0.8, "RPBE-D3": -0.66, "HSE06-D3": -0.85, "ωB97M-V": -0.9}], "agreement": {"margin": 0.05, "all methods": {"on_each_member's_sign": {"agree": 2, "disagree": 0}, "on_each_pair's_order": {"agree": 1, "disagree": 0}}, "RPA against RPA+rSE": {"on_each_member's_sign": {"agree": 2, "disagree": 0}, "on_each_pair's_order": {"agree": 1, "disagree": 0}, "mean_difference": 0.225, "mean_absolute_difference_as_percent_of_the_mean_size": 13.2, "mean_absolute_difference_in_changes_between_members_as_percent_of_their_mean_size": 8.3}, "r²SCAN+rVV10 against RPA+rSE": {"on_each_member's_sign": {"agree": 2, "disagree": 0}, "on_each_pair's_order": {"agree": 1, "disagree": 0}, "mean_difference": -0.09, "mean_absolute_difference_as_percent_of_the_mean_size": 5.3, "mean_absolute_difference_in_changes_between_members_as_percent_of_their_mean_size": 7.7}, "rev-vdW-DF2 against RPA+rSE": {"on_each_member's_sign": {"agree": 2, "disagree": 0}, "on_each_pair's_order": {"agree": 1, "disagree": 0}, "mean_difference": -0.135, "mean_absolute_difference_as_percent_of_the_mean_size": 15.5, "mean_absolute_difference_in_changes_between_members_as_percent_of_their_mean_size": 34.0}, "RPBE-D3 against RPA+rSE": {"on_each_member's_sign": {"agree": 2, "disagree": 0}, "on_each_pair's_order": {"agree": 1, "disagree": 0}, "mean_difference": 0.165, "mean_absolute_difference_as_percent_of_the_mean_size": 9.6, "mean_absolute_difference_in_changes_between_members_as_percent_of_their_mean_size": 13.5}, "HSE06-D3 against RPA+rSE": {"on_each_member's_sign": {"agree": 2, "disagree": 0}, "on_each_pair's_order": {"agree": 1, "disagree": 0}, "mean_difference": 0.08, "mean_absolute_difference_as_percent_of_the_mean_size": 4.7, "mean_absolute_difference_in_changes_between_members_as_percent_of_their_mean_size": 0.0}, "ωB97M-V against RPA+rSE": {"on_each_member's_sign": {"agree": 2, "disagree": 0}, "on_each_pair's_order": {"agree": 1, "disagree": 0}, "mean_difference": 0.045, "mean_absolute_difference_as_percent_of_the_mean_size": 2.6, "mean_absolute_difference_in_changes_between_members_as_percent_of_their_mean_size": 1.9}}}]}